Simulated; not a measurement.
{"series": "Core-level shifts of N in zinc-blende GaP", "what_changes": "its site, its partner and the charge", "about": "These values are gathered from the members' own records, and the series may have further members that aren't given here. A pair of members is compared in the methods that have both. The methods disagree on it if two put it in opposite orders, each by more than any stated margin, and it's otherwise too close to tell if one is within that margin. Signs are counted likewise. A percentage is null where the mean size is within the margin. Agreement between methods doesn't show that they're right.", "quantities": [{"quantity": "its N 1s shift, against the line of N_P(0) in the same crystal, in eV", "methods_and_checks": ["Each is a ΔSCF shift in VASP, with a whole core hole, on r²SCAN's structure in a cell of 216 sites, and is positive for a higher binding energy. A small v is a vacancy. This method missed its lab check: r²SCAN's shifts of hosts' atoms were a mean 56% off those measured for the same bonds at surfaces, at interfaces and in films, mostly too large at charged defects and too small at neutral ones, and its shifts of guests were 89% off. That of Si–H in silicon had the wrong sign, and no metal's line was checked. With one k-point, atoms that should be alike beside a deep defect in silicon can differ in their places and shifts, and the most shifted of them is the one given. This host has shown the same error."], "members": [{"member": "Cd_Ga–N_P(-1)", "note": "The N has 3 Ga at 1.99 Å and 1 Cd at 2.31 Å.", "r²SCAN": -0.81, "HSE06": -0.84, "PBEsol": -0.74}, {"member": "Mg_Ga–N_P(-1)", "note": "The N has 3 Ga at 2.00 Å and 1 Mg at 2.11 Å.", "r²SCAN": -0.76, "HSE06": -0.8, "PBEsol": -0.74}, {"member": "N_P–H_i(+1)", "note": "The N has 1 H at 1.03 Å and 3 Ga at 2.06 Å.", "r²SCAN": 0.9, "HSE06": 0.89, "PBEsol": 0.78}, {"member": "N_P–H_i(-1)", "note": "The N has 4 Ga at 1.99 to 2.09 Å.", "r²SCAN": -0.77, "HSE06": -0.79, "PBEsol": -0.71}, {"member": "N_P–O_P(+1)", "note": "The N has 4 Ga at 1.96 to 2.09 Å.", "r²SCAN": 0.43, "HSE06": 0.45, "PBEsol": 0.4}, {"member": "N_P–O_P(-1)", "note": "The N has 4 Ga at 2.01 to 2.08 Å.", "r²SCAN": -0.55, "HSE06": -0.57, "PBEsol": -0.51}, {"member": "N_P–S_P(+1)", "note": "The N has 4 Ga at 2.02 to 2.08 Å.", "r²SCAN": 0.35, "HSE06": 0.35, "PBEsol": 0.33}, {"member": "N_P–Si_Ga(-1)", "note": "The N has 1 Si at 1.72 Å and 2 Ga at 1.95 Å.", "r²SCAN": -1.33, "HSE06": -1.4, "PBEsol": -1.25}, {"member": "N_P–Te_P(+1)", "note": "The N has 4 Ga at 2.01 to 2.07 Å.", "r²SCAN": 0.33, "HSE06": 0.34, "PBEsol": 0.31}, {"member": "N_P–Zn_Ga(-1)", "note": "The N has 3 Ga at 2.01 Å and 1 Zn at 2.13 Å.", "r²SCAN": -0.64, "HSE06": -0.67, "PBEsol": -0.58}, {"member": "N_P–v_Ga(-3)", "note": "The N has 3 Ga at 1.91 Å.", "r²SCAN": -2.12, "HSE06": -2.19, "PBEsol": -2.01}, {"member": "N_P–v_P(+1)", "note": "The N has 4 Ga at 1.96 to 2.09 Å.", "r²SCAN": 0.43, "HSE06": 0.45, "PBEsol": 0.39}, {"member": "N_P–v_P(+3)", "note": "The N has 4 Ga at 1.95 to 2.11 Å.", "r²SCAN": 0.91, "HSE06": 0.93, "PBEsol": 0.86}, {"member": "N_P–v_P(-1)", "note": "The N has 4 Ga at 2.02 to 2.08 Å.", "r²SCAN": -0.53, "HSE06": -0.53, "PBEsol": -0.51}], "agreement": {"margin": 0.1, "all methods": {"on_each_member's_sign": {"agree": 14, "disagree": 0}, "on_each_pair's_order": {"agree": 78, "disagree": 0, "too_close_to_tell": 13}}, "HSE06 against r²SCAN": {"on_each_member's_sign": {"agree": 14, "disagree": 0}, "on_each_pair's_order": {"agree": 79, "disagree": 0, "too_close_to_tell": 12}, "mean_difference": -0.0157, "mean_absolute_difference_as_percent_of_the_mean_size": 3.3, "mean_absolute_difference_in_changes_between_members_as_percent_of_their_mean_size": 3.5}, "PBEsol against r²SCAN": {"on_each_member's_sign": {"agree": 14, "disagree": 0}, "on_each_pair's_order": {"agree": 78, "disagree": 0, "too_close_to_tell": 13}, "mean_difference": 0.0129, "mean_absolute_difference_as_percent_of_the_mean_size": 6.8, "mean_absolute_difference_in_changes_between_members_as_percent_of_their_mean_size": 7.2}}}]}